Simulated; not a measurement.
{"material": "amorphous As₂₉Ge₁₈Ga₉S₃₅.₂Te₈.₈", "family": "chalcogenide glasses", "design": {"Ge": 18, "As": 29, "Sb": 0, "Si": 0, "Ga": 9, "chalcogens": {"S": 80, "Te": 20}}, "nominal_atomic_percent": {"As": 29, "Ge": 18, "Ga": 9, "S": 35.2, "Te": 8.8}, "method": "One small cell of this glass, which a learned potential quenched from the melt. r²SCAN-D3 in the DFT code relaxed the atoms without spin, in a cell whose volume the potential had set, and HSE06 was run on the result. A gap lies between a cell's highest filled and lowest empty levels at Γ. The gap without tail states leaves about four orbitals per hundred atoms out of each band. The formation energy is from the elements' crystals, with no correction. The quench is many orders of magnitude faster than any real melt's, and the glass has no hydrogen or pores, so a deposited film may be denser or lighter. This composition may crystallise or unmix when it is really melted. In tests r²SCAN-D3 lowered the potential's resting cells by 20 to 75 meV/atom, so the potential's structures are approximate.", "check_against_measurements": "None of these values has been checked against measurements.", "atoms_in_the_cell": {"As": 23, "Ga": 7, "Ge": 14, "S": 28, "Te": 7}, "shows_crystalline_order": false, "formation_energy_ev_per_atom": -0.183, "r2scan_gap_ev": 0.779, "r2scan_gap_without_tail_states_ev": 1.498, "hse06_gap_ev": 1.145, "hse06_gap_without_tail_states_ev": 1.967, "relaxation": {"converged": true, "steps": 21, "energy_change_ev": -1.999, "largest_force_left_ev_per_angstrom": 0.011}, "structure_from_the_learned_potential": {"cubic_cell_side_angstrom": 12.803, "positions_angstrom": {"As": [[11.792, 8.096, 8.681], [8.836, 10.314, 10.411], [10.282, 11.925, 9.2], [8.333, 10.378, 1.207], [9.731, 7.942, 10.108], [5.342, 10.059, 2.877], [9.643, 11.587, 12.346], [5.204, 8.89, 0.68], [0.225, 9.404, 3.509], [6.546, 0.7, 1.441], [4.299, 0.01, 0.606], [12.007, 5.758, 7.87], [3.349, 6.111, 1.117], [4.108, 5.357, 8.499], [3.378, 5.823, 10.953], [6.241, 11.885, 5.541], [2.821, 8.257, 10.908], [9.658, 8.285, 1.387], [3.468, 11.645, 2.647], [3.767, 8.502, 4.239], [2.767, 8.45, 0.63], [3.179, 7.486, 7.67], [5.097, 8.466, 6.379]], "Ga": [[10.552, 2.942, 12.633], [0.208, 1.257, 0.533], [11.955, 10.751, 12.167], [8.67, 6.408, 4.458], [6.558, 2.687, 9.199], [8.598, 5.113, 1.481], [10.841, 0.418, 6.297]], "Ge": [[0.671, 12.64, 8.249], [10.549, 9.246, 3.49], [7.336, 0.926, 6.714], [8.151, 5.808, 7.73], [1.128, 4.931, 1.064], [4.726, 6.364, 3.284], [6.863, 2.468, 12.559], [1.091, 11.719, 5.886], [2.43, 6.602, 5.514], [4.478, 0.359, 4.343], [11.792, 4.223, 2.729], [3.448, 2.134, 7.398], [0.022, 6.119, 5.317], [0.447, 7.695, 10.679]], "S": [[5.665, 2.684, 6.983], [8.795, 1.976, 11.596], [2.718, 1.336, 5.428], [12.193, 8.486, 12.468], [7.668, 0.699, 8.867], [7.52, 4.725, 9.536], [11.21, 2.022, 1.909], [0.037, 3.908, 4.722], [2.362, 4.046, 7.874], [3.636, 4.904, 4.7], [10.072, 11.196, 7.12], [10.305, 5.174, 0.013], [12.289, 12.695, 4.616], [6.958, 5.805, 5.848], [11.957, 1.474, 8.006], [6.614, 4.504, 0.603], [0.178, 7.179, 3.141], [10.106, 4.922, 7.044], [9.447, 4.429, 3.504], [8.264, 7.943, 8.395], [9.885, 8.136, 5.29], [0.493, 9.392, 5.74], [5.238, 2.337, 11.026], [9.048, 1.668, 5.545], [12.41, 11.116, 9.776], [12.266, 2.107, 11.388], [0.633, 11.852, 0.642], [7.82, 7.213, 2.348]], "Te": [[0.811, 5.066, 11.102], [9.356, 11.549, 3.292], [2.833, 0.661, 9.443], [5.243, 10.922, 11.836], [4.565, 10.915, 7.272], [2.297, 2.585, 1.345], [5.668, 2.362, 3.218]]}}, "structure_relaxed_by_dft": {"cubic_cell_side_angstrom": 12.803, "positions_angstrom": {"As": [[11.971, 8.281, 8.471], [8.875, 10.165, 10.363], [10.008, 11.991, 9.163], [8.433, 10.354, 1.093], [9.977, 7.911, 9.983], [5.363, 9.824, 2.832], [9.725, 11.534, 12.215], [5.234, 8.866, 0.539], [0.116, 9.726, 3.517], [6.382, 0.551, 1.591], [4.123, 12.793, 0.801], [12.345, 5.973, 7.623], [3.027, 6.344, 1.201], [3.973, 5.164, 8.466], [3.276, 5.618, 10.909], [6.21, 11.54, 5.808], [3.063, 8.112, 10.696], [9.84, 8.359, 1.523], [3.442, 11.362, 2.689], [3.861, 8.634, 4.503], [2.782, 8.596, 0.36], [3.189, 7.295, 7.534], [5.272, 8.28, 6.566]], "Ga": [[10.437, 3.0, 12.504], [0.225, 1.403, 0.336], [12.099, 10.953, 12.065], [8.857, 6.497, 4.423], [7.235, 2.522, 9.855], [8.569, 5.176, 1.436], [10.568, 0.572, 6.318]], "Ge": [[0.431, 0.037, 8.425], [10.454, 9.501, 3.63], [7.049, 0.805, 6.845], [8.5, 5.653, 7.709], [1.004, 5.021, 0.943], [4.707, 6.336, 3.098], [6.585, 2.455, 0.061], [0.732, 12.069, 6.076], [2.704, 6.427, 5.292], [4.52, 12.737, 4.453], [11.848, 4.271, 2.519], [3.421, 1.892, 7.479], [0.258, 6.232, 5.132], [0.602, 7.842, 10.486]], "S": [[5.507, 2.521, 7.031], [8.506, 1.943, 11.812], [2.632, 0.775, 5.576], [12.343, 8.661, 12.261], [7.448, 0.424, 8.991], [7.453, 4.715, 9.424], [11.23, 2.167, 1.793], [0.076, 4.068, 4.507], [2.288, 3.849, 7.651], [3.877, 4.733, 4.537], [9.88, 11.308, 7.043], [10.082, 5.212, 12.602], [12.126, 0.143, 4.632], [7.356, 5.512, 5.799], [11.815, 1.64, 7.955], [6.476, 4.421, 1.109], [0.057, 7.473, 3.213], [10.527, 4.701, 7.487], [9.697, 4.54, 3.369], [8.456, 7.8, 8.293], [9.934, 8.204, 5.358], [0.836, 9.877, 5.698], [5.277, 2.45, 11.07], [8.735, 1.843, 5.817], [12.31, 11.152, 9.631], [11.99, 2.03, 11.248], [0.836, 12.045, 0.436], [7.98, 7.266, 2.373]], "Te": [[0.634, 5.194, 11.004], [9.113, 11.705, 3.23], [2.664, 0.576, 9.592], [5.104, 11.041, 11.915], [4.699, 10.592, 7.703], [2.294, 2.796, 1.05], [5.613, 2.077, 3.532]]}}, "run_times": ["a learned potential's quench at 0.5 K/ps in LAMMPS, 4 melts to a run, 4 runs (400 to 401 atoms): 7,686 to 8,799 s each on 4 vCPUs (AMD EPYC).", "a learned potential's quench of 6 small cells in LAMMPS (79 atoms): 335 s on 4 vCPUs (AMD EPYC).", "r²SCAN-D3 relaxation, 6 runs (79 to 80 atoms): 101 to 228 s each on 16 vCPUs (AMD EPYC).", "r²SCAN-D3 single point, 6 runs (79 to 80 atoms): 9 to 15 s each on 16 vCPUs (AMD EPYC).", "HSE06 single point, 6 runs (79 to 80 atoms): 21 to 36 s each on 16 vCPUs (AMD EPYC)."]}